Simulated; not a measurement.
{"material": "amorphous Si₆₀Ta₃₄Al₆ oxynitride with 10% N", "family": "silicate, aluminate and oxynitride glasses", "design": {"Al": 6, "Mg": 0, "Sr": 0, "La": 0, "Y": 0, "Sc": 0, "Ta": 34, "Ti": 0, "nitrogen": 10}, "nominal_atomic_percent": {"Si": 19.75, "Ta": 11.19, "Al": 1.98, "O": 60.38, "N": 6.71}, "method": "One small cell of this glass, which a learned potential quenched from the melt. r²SCAN in the DFT code relaxed the atoms without spin, in a cell whose volume the potential had set, and HSE06 was run on the result. A gap lies between a cell's highest filled and lowest empty levels at Γ, so tail and defect states count. The formation energy is from the elements' crystals and O₂ and N₂ molecules, with no correction. The quench is many orders of magnitude faster than any real melt's, and the glass has no hydrogen or pores, so a deposited film may be denser or lighter. This composition may crystallise, unmix or lose nitrogen when it is really melted.", "check_against_measurements": "None of these values has been checked against measurements.", "atoms_in_the_cell": {"Al": 2, "N": 5, "O": 50, "Si": 16, "Ta": 9}, "shows_crystalline_order": false, "formation_energy_ev_per_atom": -2.719, "r2scan_gap_ev": 2.218, "hse06_gap_ev": 3.247, "relaxation": {"converged": true, "steps": 8, "energy_change_ev": -0.253, "largest_force_left_ev_per_angstrom": 0.057}, "structure_from_the_learned_potential": {"cubic_cell_side_angstrom": 10.806, "positions_angstrom": {"Al": [[5.386, 9.057, 8.118], [7.661, 1.09, 10.05]], "N": [[4.825, 3.328, 1.087], [3.891, 7.81, 3.997], [6.951, 1.481, 8.311], [0.512, 0.793, 5.72], [7.32, 3.167, 3.886]], "O": [[2.782, 0.549, 4.996], [4.168, 3.431, 3.987], [2.795, 4.641, 7.653], [2.339, 7.105, 5.904], [6.817, 9.742, 7.441], [7.401, 4.076, 1.037], [5.032, 2.885, 6.244], [0.016, 1.223, 8.511], [2.524, 9.471, 10.474], [5.704, 7.984, 9.458], [6.479, 7.795, 3.292], [8.65, 5.778, 2.901], [8.088, 7.59, 0.871], [6.148, 3.781, 9.47], [9.371, 5.38, 5.745], [5.785, 5.819, 0.11], [1.221, 3.35, 9.507], [8.534, 2.65, 9.832], [4.472, 5.708, 5.66], [8.942, 0.417, 6.824], [10.148, 3.238, 2.156], [6.665, 0.829, 5.588], [2.008, 3.171, 5.409], [0.201, 6.702, 4.154], [4.888, 5.76, 2.52], [4.63, 8.179, 6.769], [1.058, 5.877, 10.547], [3.472, 6.799, 10.358], [4.436, 10.308, 8.875], [7.966, 4.138, 7.607], [4.897, 8.035, 1.284], [2.02, 3.571, 1.598], [2.423, 5.565, 3.338], [1.178, 1.771, 3.212], [4.076, 0.632, 0.581], [10.011, 2.882, 6.569], [9.419, 9.149, 2.345], [8.567, 10.433, 10.364], [1.748, 9.45, 6.937], [1.73, 7.769, 1.766], [10.502, 5.041, 8.003], [6.616, 1.248, 0.614], [2.412, 1.053, 9.441], [5.297, 1.289, 2.889], [1.355, 9.18, 4.365], [10.661, 7.579, 6.618], [8.771, 7.787, 4.763], [1.66, 7.233, 8.481], [10.765, 8.395, 10.426], [0.583, 1.598, 0.489]], "Si": [[7.41, 3.066, 8.709], [1.609, 1.725, 4.774], [5.994, 4.238, 0.207], [9.943, 6.848, 5.363], [3.451, 10.763, 10.026], [7.31, 0.4, 7.067], [4.013, 7.288, 5.638], [5.031, 7.205, 10.657], [0.787, 2.535, 1.825], [1.611, 10.28, 5.53], [5.199, 1.607, 1.261], [1.393, 7.872, 7.029], [9.439, 4.333, 6.974], [1.004, 1.757, 9.704], [10.269, 1.306, 6.96], [4.99, 7.375, 2.774]], "Ta": [[9.238, 8.986, 0.461], [1.327, 5.091, 8.88], [8.429, 3.939, 2.549], [3.631, 4.049, 6.024], [3.605, 4.328, 2.444], [1.825, 7.731, 10.658], [5.868, 2.155, 4.512], [8.28, 7.629, 2.928], [1.885, 7.448, 3.61]]}}, "structure_relaxed_by_dft": {"cubic_cell_side_angstrom": 10.806, "positions_angstrom": {"Al": [[5.366, 9.088, 8.078], [7.679, 1.089, 10.049]], "N": [[4.827, 3.359, 1.067], [3.87, 7.827, 3.974], [7.01, 1.486, 8.308], [0.576, 0.786, 5.821], [7.308, 3.152, 3.842]], "O": [[2.792, 0.528, 4.963], [4.162, 3.442, 3.965], [2.856, 4.636, 7.691], [2.337, 7.077, 5.879], [6.807, 9.744, 7.385], [7.414, 4.112, 1.033], [5.022, 2.926, 6.217], [10.717, 1.198, 8.568], [2.644, 9.387, 10.388], [5.606, 8.027, 9.452], [6.469, 7.873, 3.302], [8.612, 5.79, 2.949], [8.096, 7.565, 0.924], [6.194, 3.779, 9.461], [9.445, 5.35, 5.751], [5.795, 5.836, 0.09], [1.226, 3.3, 9.489], [8.554, 2.645, 9.878], [4.474, 5.718, 5.622], [8.926, 0.391, 6.767], [10.116, 3.233, 2.183], [6.643, 0.896, 5.568], [2.046, 3.161, 5.404], [0.196, 6.729, 4.122], [4.94, 5.767, 2.572], [4.594, 8.185, 6.756], [1.055, 5.856, 10.55], [3.442, 6.726, 10.446], [4.458, 10.402, 8.801], [8.025, 4.155, 7.645], [4.904, 8.034, 1.279], [2.033, 3.495, 1.679], [2.425, 5.647, 3.189], [1.106, 1.732, 3.262], [4.057, 0.658, 0.522], [10.036, 2.863, 6.6], [9.381, 9.157, 2.376], [8.497, 10.389, 10.414], [1.815, 9.42, 6.954], [1.703, 7.881, 1.736], [10.552, 5.04, 8.017], [6.601, 1.299, 0.584], [2.316, 0.968, 9.435], [5.273, 1.301, 2.849], [1.362, 9.175, 4.403], [10.697, 7.571, 6.62], [8.761, 7.744, 4.814], [1.671, 7.193, 8.487], [10.756, 8.412, 10.456], [0.536, 1.593, 0.52]], "Si": [[7.47, 3.063, 8.731], [1.618, 1.71, 4.804], [6.0, 4.254, 0.176], [9.982, 6.835, 5.374], [3.464, 10.77, 9.968], [7.3, 0.414, 7.051], [3.999, 7.294, 5.612], [5.001, 7.208, 10.65], [0.763, 2.515, 1.873], [1.649, 10.271, 5.565], [5.178, 1.621, 1.213], [1.43, 7.849, 7.032], [9.483, 4.316, 6.997], [0.937, 1.715, 9.723], [10.243, 1.277, 6.983], [4.987, 7.389, 2.762]], "Ta": [[9.214, 8.972, 0.499], [1.361, 5.048, 8.914], [8.409, 3.967, 2.547], [3.629, 4.078, 6.04], [3.633, 4.341, 2.428], [1.811, 7.732, 10.626], [5.844, 2.157, 4.454], [8.259, 7.644, 2.988], [1.878, 7.477, 3.552]]}}, "run_times": ["a learned potential's quench at 7 K/ps in LAMMPS, 4 melts to a run, 4 runs (401 atoms): 3,564 to 4,106 s each on 4 vCPUs (AMD EPYC).", "a learned potential's quench of 6 small cells in LAMMPS (79 atoms): 267 s on 4 vCPUs (AMD EPYC).", "r²SCAN relaxation, 6 runs (79 to 82 atoms): 32 to 123 s each on 16 vCPUs (AMD EPYC, Intel Xeon).", "r²SCAN single point, 6 runs (79 to 82 atoms): 12 to 17 s each on 16 vCPUs (Intel Xeon).", "HSE06 single point, 6 runs (79 to 82 atoms): 28 to 49 s each on 16 vCPUs (Intel Xeon)."]}